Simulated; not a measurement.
{"material": "amorphous Si₇₂Sr₂₈ oxide", "family": "silicate, aluminate and oxynitride glasses", "design": {"Al": 0, "Mg": 0, "Sr": 28, "La": 0, "Y": 0, "Sc": 0, "Ta": 0, "Ti": 0, "nitrogen": 0}, "nominal_atomic_percent": {"Si": 26.47, "Sr": 10.29, "O": 63.23}, "method": "One small cell of this glass, which a learned potential quenched from the melt. r²SCAN in the DFT code relaxed the atoms without spin, in a cell whose volume the potential had set, and HSE06 was run on the result. A gap lies between a cell's highest filled and lowest empty levels at Γ, so tail and defect states count. The formation energy is from the elements' crystals and O₂ and N₂ molecules, with no correction. The quench is many orders of magnitude faster than any real melt's, and the glass has no hydrogen or pores, so a deposited film may be denser or lighter. This composition may crystallise or unmix when it is really melted.", "check_against_measurements": "None of these values has been checked against measurements.", "atoms_in_the_cell": {"O": 50, "Si": 21, "Sr": 8}, "shows_crystalline_order": false, "formation_energy_ev_per_atom": -3.04, "r2scan_gap_ev": 4.148, "hse06_gap_ev": 5.237, "relaxation": {"converged": true, "steps": 9, "energy_change_ev": -0.147, "largest_force_left_ev_per_angstrom": 0.06}, "structure_from_the_learned_potential": {"cubic_cell_side_angstrom": 10.626, "positions_angstrom": {"O": [[9.956, 6.382, 8.718], [2.031, 2.132, 4.881], [6.511, 9.454, 8.318], [7.027, 0.992, 4.329], [7.08, 9.23, 5.497], [7.316, 7.192, 2.046], [6.339, 9.097, 0.373], [10.422, 9.144, 1.487], [2.461, 9.081, 1.315], [4.012, 5.898, 7.683], [7.941, 7.533, 7.272], [5.33, 7.855, 6.674], [0.547, 9.359, 4.03], [4.706, 7.721, 1.903], [9.202, 2.227, 8.732], [1.385, 0.702, 0.594], [5.243, 2.673, 1.118], [3.531, 0.415, 3.479], [6.734, 2.774, 9.62], [1.991, 5.139, 9.179], [3.228, 6.882, 5.355], [0.89, 9.036, 9.838], [4.48, 4.128, 9.595], [0.452, 4.064, 0.862], [8.769, 2.64, 0.669], [3.825, 6.608, 10.276], [9.681, 7.228, 3.147], [0.094, 2.498, 6.603], [7.832, 5.609, 4.176], [1.529, 4.513, 5.811], [7.813, 0.421, 10.121], [2.332, 6.446, 2.006], [0.394, 0.504, 8.312], [9.055, 0.565, 6.437], [6.069, 3.932, 3.312], [8.551, 8.509, 9.629], [10.039, 3.122, 3.057], [7.06, 3.341, 5.562], [4.549, 5.15, 1.649], [4.296, 1.476, 9.704], [4.715, 2.126, 5.124], [2.569, 2.515, 7.482], [10.316, 8.65, 7.579], [6.188, 1.113, 6.934], [6.184, 9.469, 2.978], [5.529, 5.506, 5.465], [3.539, 3.115, 3.029], [8.688, 9.755, 3.419], [8.887, 5.127, 1.734], [2.26, 9.309, 7.53]], "Si": [[9.872, 1.383, 7.481], [6.74, 8.566, 6.933], [1.638, 3.0, 6.295], [3.565, 5.401, 9.172], [6.312, 1.865, 5.577], [3.482, 1.85, 4.136], [8.125, 2.015, 9.936], [6.626, 4.621, 4.676], [6.21, 8.32, 1.81], [8.406, 6.248, 2.801], [10.033, 8.848, 3.054], [7.318, 9.553, 9.744], [3.755, 6.518, 1.285], [4.505, 6.518, 6.237], [4.878, 3.736, 2.28], [1.153, 9.754, 0.698], [7.231, 10.026, 4.121], [5.181, 2.754, 10.069], [9.69, 3.648, 1.587], [0.88, 9.559, 8.276], [9.178, 7.705, 8.327]], "Sr": [[1.461, 4.594, 3.382], [1.464, 2.617, 9.725], [2.816, 8.639, 3.701], [4.014, 0.493, 7.526], [4.104, 0.172, 1.138], [1.396, 6.522, 7.088], [10.143, 1.126, 4.37], [0.502, 6.436, 0.193]]}}, "structure_relaxed_by_dft": {"cubic_cell_side_angstrom": 10.626, "positions_angstrom": {"O": [[9.986, 6.426, 8.704], [2.069, 2.14, 4.901], [6.502, 9.426, 8.317], [6.988, 0.969, 4.355], [6.915, 9.238, 5.513], [7.252, 7.161, 2.054], [6.393, 9.085, 0.359], [10.339, 9.315, 1.527], [2.354, 9.093, 1.379], [3.972, 5.784, 7.659], [8.031, 7.588, 7.219], [5.388, 7.704, 6.779], [0.534, 9.25, 4.055], [4.683, 7.75, 1.853], [9.183, 2.238, 8.676], [1.419, 0.752, 0.573], [5.246, 2.667, 1.113], [3.533, 0.421, 3.508], [6.754, 2.85, 9.616], [1.968, 5.157, 9.19], [3.276, 6.905, 5.383], [0.856, 9.085, 9.861], [4.401, 4.056, 9.622], [0.415, 4.115, 0.893], [8.821, 2.614, 0.616], [3.856, 6.56, 10.265], [9.654, 7.221, 3.031], [0.095, 2.472, 6.565], [7.838, 5.625, 4.191], [1.499, 4.524, 5.777], [7.776, 0.452, 10.063], [2.359, 6.401, 1.981], [0.391, 0.537, 8.304], [9.052, 0.528, 6.422], [6.13, 3.909, 3.295], [8.606, 8.57, 9.583], [10.008, 3.081, 3.042], [7.127, 3.324, 5.547], [4.6, 5.155, 1.673], [4.401, 1.41, 9.704], [4.743, 2.12, 5.182], [2.548, 2.583, 7.511], [10.401, 8.674, 7.555], [6.251, 1.198, 7.018], [6.175, 9.46, 2.966], [5.51, 5.423, 5.446], [3.592, 3.104, 3.044], [8.669, 9.716, 3.523], [8.801, 5.08, 1.737], [2.318, 9.394, 7.608]], "Si": [[9.864, 1.369, 7.449], [6.746, 8.527, 6.954], [1.63, 3.022, 6.3], [3.553, 5.358, 9.168], [6.351, 1.868, 5.623], [3.519, 1.854, 4.168], [8.124, 2.037, 9.889], [6.656, 4.594, 4.674], [6.197, 8.331, 1.789], [8.367, 6.227, 2.779], [10.004, 8.847, 3.059], [7.339, 9.566, 9.714], [3.78, 6.494, 1.266], [4.52, 6.442, 6.256], [4.918, 3.729, 2.283], [1.094, 9.814, 0.711], [7.191, 10.011, 4.143], [5.208, 2.733, 10.068], [9.662, 3.639, 1.587], [0.914, 9.607, 8.295], [9.247, 7.755, 8.292]], "Sr": [[1.474, 4.514, 3.343], [1.325, 2.672, 9.693], [2.823, 8.632, 3.724], [4.02, 0.592, 7.502], [3.954, 0.22, 1.128], [1.4, 6.524, 7.089], [10.18, 1.092, 4.385], [0.521, 6.47, 0.177]]}}, "run_times": ["a learned potential's quench at 7 K/ps in LAMMPS, 4 melts to a run, 4 runs (400 atoms): 3,514 to 3,549 s each on 4 vCPUs (AMD EPYC).", "a learned potential's quench of 6 small cells in LAMMPS (79 atoms): 183 s on 4 vCPUs (AMD EPYC).", "r²SCAN relaxation, 6 runs (79 to 81 atoms): 33 to 66 s each on 16 vCPUs (AMD EPYC).", "r²SCAN single point, 6 runs (79 to 81 atoms): 9 to 24 s each on 16 vCPUs (AMD EPYC, Intel Xeon).", "HSE06 single point, 6 runs (79 to 81 atoms): 21 to 32 s each on 16 vCPUs (AMD EPYC)."]}